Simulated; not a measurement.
{"formula": "Cs2TiH4F10", "space_group": "P2_1/c", "property": "band gap", "method": {"name": "HSE06, without phonons or spin–orbit coupling, but for the values that name the coupling", "program": "dft", "known_error": "We have no test on such crystals, and in our tests on other compounds of early transition metals HSE06 was usually wider than the measured gap, mostly an edge of absorption, by 0.4 to 1.0 eV."}, "notes": ["Coordinates of k are in the reciprocal axes of the conventional cell."], "values": {"band_gap_eV": 7.14, "gap_type": "direct", "valence_top_at": "Γ", "conduction_bottom_at": "Γ", "least_direct_gap_eV": 7.14, "band_gap_with_spin_orbit_eV": 7.14}, "structure": {"cell": {"a": 7.681, "b": 7.08, "c": 10.319, "beta": 115.69}, "sites": [["Cs", "4e", 0.368, 0.2157, 0.8343], ["Ti", "2a", 0, 0, 0], ["H", "4e", 0.1762, 0.5974, 0.9985], ["H", "4e", 0.2212, 0.7028, 0.7718], ["F", "4e", 0.0244, 0.7501, 0.4485], ["F", "4e", 0.0467, 0.582, 0.6868], ["F", "4e", 0.2631, 0.0341, 0.0635], ["F", "4e", 0.2794, 0.5068, 0.0328], ["F", "4e", 0.3393, 0.7275, 0.3204]], "relaxed_in": "r²SCAN", "starting_structure": "a guess, made by putting other elements into another crystal's structure, and relaxing or resizing it with learned potentials"}, "ground_state": {"method": "r²SCAN", "program": "dft", "energy_above_hull_meV_per_atom": 0, "band_gap_eV": 5.46, "magnetic_order": "none"}, "notes_on_the_results": {"notes": ["The valence bands are as high at a point near k = (0.19, 0, −0.35), to within 0.01 eV.", "Spin–orbit coupling doesn't change the gap in r²SCAN on this structure, and so is taken not to change HSE06's."]}, "run_times": {"this_property": ["HSE06 single point with band energies (34 atoms, 12 k-points, bands at 9 k-points): 32 s on 16 vCPUs (Intel Xeon).", "r²SCAN+SOC single point with band energies (34 atoms, 24 k-points, with a search for the band edges over many further k-points): 53 s on 16 vCPUs (Intel Xeon).", "Together these used 23 vCPU-minutes.", "Of these, the runs added for a study of the band edges with spin–orbit coupling (methods run: r²SCAN+SOC) used 14 vCPU-minutes.", "A calculation may also rest on runs that weren't added for it."]}}